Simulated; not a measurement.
{"formula": "La6Sn2AsSe3", "space_group": "C2/m", "property": "plasma frequency and Fermi velocity", "method": {"name": "r²SCAN+rVV10", "program": "The DFT code and BoltzTraP2 26.3.1", "known_error": "In our tests on 28 metals, its plasma frequencies missed the measured ones by 13% in the median and were mostly too high, most of all in the magnets Fe and FeSn, at 1.7 and 2.6 times the measured."}, "notes": ["BoltzTraP2 interpolated the bands from 457 irreducible k-points. The sums over the Fermi surface are at 300 K, without spin–orbit coupling. The plasma frequency is Drude's, unscreened. All electrons are taken to have one mean free path λ, which isn't calculated. Correlations that make electrons heavier are left out."], "values": {"plasma_frequency_eV": 2.48, "rms_fermi_velocity_1e5_m_per_s": 5.26, "resistivity_times_mean_free_path_1e-16_ohm_m2": 43.2, "lowest_plasma_frequency_eV": 2.23, "highest_plasma_frequency_eV": 2.65, "resistivity_times_mean_free_path_along_best_axis_1e-16_ohm_m2": 36.9, "resistivity_times_mean_free_path_along_worst_axis_1e-16_ohm_m2": 54.9}, "structure": {"cell": {"a": 19.324, "b": 4.45, "c": 8.863, "beta": 102.75}, "sites": [["La", "4i", 0.164, 0, 0.0774], ["La", "4i", 0.1646, 0, 0.5864], ["La", "4i", 0.5005, 0, 0.7581], ["Sn", "4i", 0.3339, 0, 0.6688], ["As", "2a", 0, 0, 0], ["Se", "2c", 0, 0, 0.5], ["Se", "4i", 0.3339, 0, 0.166]], "relaxed_in": "r²SCAN+rVV10", "starting_structure": "a guess, made by putting other elements into a known structure and scaling its cell"}, "ground_state": {"method": "r²SCAN+rVV10", "program": "dft", "energy_above_hull_meV_per_atom": 30, "magnetic_order": "none"}, "notes_on_the_results": {"notes": ["The plasma frequency is 2.65 eV along b, 2.55 at 14° from the normal to the ab plane and 2.23 at 14° from a, with a root mean square of 2.48. On their own k-mesh, these sums have 0.26 states per eV and atom at the Fermi level.", "The resistivity times λ is 36.9 × 10⁻¹⁶ Ω m² along b, 41.3 at 12° from the normal to the ab plane and 54.9 at 12° from a, with a harmonic mean of 43.2."]}, "run_times": {"this_property": ["r²SCAN+rVV10 single point with band energies, 5 runs (12 atoms, 144 k-points): from 23 s (bands at 69 k-points) to 53 s (bands at 320 k-points) on 16 vCPUs (AMD EPYC), summing to 3.1 min.", "BoltzTraP2, band interpolation and Boltzmann transport, 3 runs (12 atoms): from 3 s (5 bands, 69 irreducible k-points) to 3 s (6 bands, 457 irreducible k-points) on 4 vCPUs (AMD EPYC), summing to 9 s.", "Together these used 50 vCPU-minutes."]}}